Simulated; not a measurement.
{"reaction": "Ni(tmeda)Cl2 + AlH3 → NiH(tmeda)Cl + AlH2Cl", "what": "Exchange of ligands in the gas: Cl on Ni changes places with H on the Al of AlH3.", "abbreviations": {"tmeda": "tetramethylethylenediamine, C6H16N2"}, "about": "One reaction of two uncharged molecules in the gas. The first is a precursor for atomic layer or chemical vapour deposition, a fragment of one or the product of its earlier exchanges, and the other a co-reactant, etchant, by-product or radical that it may meet. Such reactions run where doses overlap, and are only analogues of those on a surface. The reaction was listed by rule, so the same pair may react faster in another way, and its molecules may never have been made. Each is taken as a monomer, though some, such as BH3 and many of Al's, dimerise. Formulas show which atoms are joined, and no multiple bonds.", "method": {"program": "PySCF 2.15.1, in Gaussian basis sets with density fitting. Elements beyond Kr have scalar-relativistic core potentials, and lighter ones no relativity.", "search": "The learned potential OrbMol-v2 searched each molecule's shapes, conformers and spins. It sought the path from random guesses with the bonds half made, and by drawing the free molecules together, and followed each saddle down on both sides. Isomers of one complex are taken to interconvert freely.", "structures": "The lowest few forms of each molecule and the lowest path's saddles were relaxed in ωB97X-D3(BJ), in def2-TZVP with def2-SVP on C and H. So were that path's intermediates, and the reactants' complex and the deepest one where the potential binds them by over 34 kJ/mol, in one whole spin. That functional also gave the harmonic vibrations (by finite differences), the dipoles, the Mayer bond orders and the Hirshfeld charges, whose free atoms are spherical, spin-restricted Hartree–Fock ones. A structure that is marked as repeated is ωB97X-V's instead, as are its vibrations.", "energies": "Single points on those structures in def2-TZVPD, with no counterpoise correction. ωB97M-V is the main method, and each molecule has the spin that is lowest in it. Open shells are unrestricted, and so is a singlet saddle, pair's complex or molecule with a partly filled d shell, where ωB97X-D3(BJ) finds that lower. Those states were tested for stability only in that functional, from which the others start. The d⁰ molecules of Cr, Ru and Os were tested too, unless a doubt says otherwise, but are taken as open shells only where all four functionals prefer that by 8 kJ/mol or more, since exact exchange favours it. Other singlet molecules are restricted and untested. r²SCAN has no exact exchange, and usually puts barriers too low. Spin–orbit coupling is left out, but for the levels of free O, OH and halogen atoms, which are from separate first-order PBE0 runs in our DFT code.", "thermal_terms": "Ideal gases at 1 bar, of rigid rotors with unscaled harmonic vibrations, each in one conformer. The entropy of modes under about 100 cm⁻¹ is damped by Grimme's formula. All the methods share these terms.", "rates": "Transition-state theory from the free reactants over each saddle, with Eckart's tunnelling. That is in series with their meeting, as hard spheres 5 Å across, and with the products' parting, by detailed balance with such a meeting (or for a single product, with its falling apart at kT/h). They're forward rates, in the limit of high pressure, with any complex in a steady state. An error of 10 kJ/mol changes one eightfold at 300 °C. The shared entropies' error can be tenfold too, and isn't in the spread."}, "known_errors": ["Against measurements on small molecules, ωB97M-V missed three of our five marks. Its reaction enthalpies are off by 7 kJ/mol on average (8%) in 27 cases with no transition metal, which passed, and by 20 (24%) in 14 with one, which missed. Its 16 rates of abstraction are off threefold on average, which passed. Its 12 other rates are off twentyfold, and their changes between like cases by 106%, which missed. The worst are its only two of transition metals: Ti(NMe2)4 with NH3 is ten million times too slow, for no known reason, and Fe(CO)4 with H2, which changes spin, 20,000 times too fast. Its 20 activation energies are off by 7 kJ/mol (42%), which missed. In that order CCSD(T), which lacks that Ti case, is off by 6%, 16%, elevenfold, eightfold and 21%. Four more cases have no calculated rate. Nearly all the rates are of silanes and germanes, and none is of Mo, W, Ru, Rh or Ir, nor of an exchange between centres, a silylation, an addition to an oxo or a transfer of O.", "In 47 random cases with a rate, most of them small, a separate search from other random starts gave one over ten times higher in 1 (2%), by 300,000 times, and over ten times lower in 2.", "DFT refines only the potential's lowest saddle for a stage, unless that fails. "], "molecules": {"Ni(tmeda)Cl2": {"spin": "triplet", "reacting_bonds": ["Ni–Cl 2.21 Å, order 0.83"], "charges_e": ["Ni +0.28"], "dipole_D": 8.09, "symmetry_number": 2}, "AlH3": {"spin": "singlet", "reacting_bonds": ["Al–H 1.59 Å, order 0.95"], "charges_e": ["Al +0.49"], "dipole_D": 0.0, "symmetry_number": 6}, "NiH(tmeda)Cl": {"spin": "triplet", "other_spins_over_it_kJ_mol": {"singlet": {"ωB97M-V": 5.5, "PW6B95-D3(BJ)": 1.2, "PBE0-D3(BJ)": 8.5, "r²SCAN-D4": -13.3}}, "reacting_bonds": ["Ni–H 1.56 Å, order 0.90"], "charges_e": ["Ni +0.18"], "dipole_D": 7.26, "symmetry_number": 1}, "AlH2Cl": {"spin": "singlet", "reacting_bonds": ["Al–Cl 2.10 Å, order 1.18"], "charges_e": ["Al +0.52"], "dipole_D": 1.3, "symmetry_number": 2}}, "reaction_enthalpy_at_298_K_kJ_mol": {"ωB97M-V": 5.4, "PW6B95-D3(BJ)": 8.0, "PBE0-D3(BJ)": 6.6, "r²SCAN-D4": 0.1, "range": "7.9 kJ/mol, of values near zero", "signs": "too near zero to tell"}, "of_which_zero_point_kJ_mol": 2.0, "reaction_entropy_at_298_K_J_mol_K": 23.0, "ωB97M-V_reaction_free_energy_at_1_bar_kJ_mol": {"100 °C": -3.3, "200 °C": -5.8, "300 °C": -8.3, "400 °C": -10.8}, "paths": [{"whole_spin": "triplet", "tries": 88, "path": "The lowest found. A lower one may exist.", "stages": [{"repeated": "So it was repeated in ωB97X-V, which gave any structure and vibrations here.", "no_barrier": "On the potential the free reactants can fall together into an intermediate with both the old and the new bonds with no barrier. ωB97X-V single points at 23 places on that approach, from +2 to -140 kJ/mol over those molecules in their lowest spins (with the zero of the first run), show none over 4 kJ/mol, though one between two of them wouldn't show, and that functional and basis tend to bind more than ωB97M-V does."}, {"no_barrier": "On the potential the free products can fall together into an intermediate with both the old and the new bonds with no barrier. ωB97X-D3(BJ) single points at 23 places on that approach, from +3 to -165 kJ/mol over those molecules in their lowest spins, show none over 4 kJ/mol, though one between two of them wouldn't show, and that functional and basis tend to bind more than ωB97M-V does."}], "lowest_complexes_found": [{"what": "the products' complex", "enthalpy_over_the_free_reactants_at_298_K_kJ_mol": {"ωB97M-V": -143.4, "PW6B95-D3(BJ)": -150.1, "PBE0-D3(BJ)": -153.1, "r²SCAN-D4": -165.8, "range": "22.4 kJ/mol, 15% of their mean size", "signs": "agree"}, "entropy_at_298_K_J_mol_K": -154.7, "parting": ["Ni–Cl 4.11 Å, order 0.00", "Al–H 1.70 Å, order 0.56"], "forming": ["Ni–H 1.74 Å, order 0.39", "Al–Cl 2.13 Å, order 1.04"], "other_bonds_between_the_two": ["Ni–Al 2.50 Å, order 0.41", "Ni–H 1.79 Å, order 0.33"], "charge_on_the_first_reactants_atoms_e": 0.06, "spin_on_them": 1.83}, {"what": "an intermediate with both the old and the new bonds", "enthalpy_over_the_free_reactants_at_298_K_kJ_mol": {"ωB97M-V": -135.3, "PW6B95-D3(BJ)": -143.0, "PBE0-D3(BJ)": -139.4, "r²SCAN-D4": -147.9, "range": "12.6 kJ/mol, 9% of their mean size", "signs": "agree"}, "entropy_at_298_K_J_mol_K": -157.3, "parting": ["Ni–Cl 2.51 Å, order 0.35", "Al–H 1.69 Å, order 0.53"], "forming": ["Ni–H 1.69 Å, order 0.43", "Al–Cl 2.21 Å, order 0.80"], "other_bonds_between_the_two": ["Ni–Al 2.77 Å, order 0.22"], "charge_on_the_first_reactants_atoms_e": 0.19, "spin_on_them": 1.93}, {"what": "the reactants' complex", "enthalpy_over_the_free_reactants_at_298_K_kJ_mol": {"ωB97M-V": -93.1, "PW6B95-D3(BJ)": -98.0, "PBE0-D3(BJ)": -99.8, "r²SCAN-D4": -101.2, "range": "8.1 kJ/mol, 8% of their mean size", "signs": "agree"}, "entropy_at_298_K_J_mol_K": -148.6, "parting": ["Ni–Cl 2.29 Å, order 0.64", "Al–H 1.62 Å, order 0.86"], "forming": ["Ni–H 3.92 Å, order 0.00", "Al–Cl 2.35 Å, order 0.56"], "charge_on_the_first_reactants_atoms_e": 0.34, "spin_on_them": 2.0}]}], "rates": {"no_saddle": "The methods enter only by the reaction's free energy, so their agreement says nothing of the rate's error.", "°C": [100, 200, 300, 400], "log10_rate_constant_cm3_per_molecule_and_s": {"ωB97M-V": [-9.5, -9.4, -9.4, -9.3], "PW6B95-D3(BJ)": [-9.7, -9.5, -9.4, -9.4], "PBE0-D3(BJ)": [-9.6, -9.5, -9.4, -9.3], "r²SCAN-D4": [-9.4, -9.4, -9.3, -9.3], "range": [0.3, 0.1, 0.1, 0.1]}, "ωB97M-V_log10_chance_per_collision": [-0.2, -0.1, -0.1, -0.1], "ωB97M-V_limited_at_300_°C_by": "the reactants' meeting, so this is only a ceiling, and the need to line up can make the real rate far lower"}, "doubts": ["Some of these results are doubtful; see the notes after them."], "notes_on_the_results": {"doubts": ["NiH(tmeda)Cl is lower as a singlet in r²SCAN-D4 (13 kJ/mol), but every method's values are for the triplet.", "At 100 °C and 1 bar a complex's free energy in ωB97M-V is 82 kJ/mol under both the free reactants' and the products'. So once collisions have cooled it the pair can be held there, and the products may come far more slowly than this rate, which counts only free reactants."]}, "run_times": ["search over shapes, conformers and spins, with the learned potential OrbMol-v2, 2 runs (27 atoms): 116 to 150 s each on 16 vCPUs (AMD EPYC).", "ωB97X-D3(BJ) relaxations and vibrations, and single points in four functionals, in PySCF, 2 runs (27 atoms): 5,144 to 5,583 s each on 16 vCPUs (AMD EPYC, Intel Xeon).", "search over shapes, conformers and spins, with the learned potential OrbMol-v2, 2 runs (4 atoms): 13 to 14 s each on 4 vCPUs (Intel Xeon).", "ωB97X-D3(BJ) relaxations and vibrations, and single points in four functionals, in PySCF, 2 runs (4 atoms): 15 to 25 s each on 4 vCPUs (AMD EPYC).", "search for a reaction's path, with the learned potential OrbMol-v2 (31 atoms): 1,340 s on 16 vCPUs (AMD EPYC).", "ωB97X-D3(BJ) single points along a path, and a saddle search from its top, in PySCF (31 atoms): 13,360 s on 16 vCPUs (AMD EPYC).", "ωB97X-V single points along a path, in PySCF (31 atoms): 6,411 s on 32 vCPUs (AMD EPYC).", "ωB97X-D3(BJ) single points along a path, in PySCF (31 atoms): 5,135 s on 16 vCPUs (AMD EPYC).", "ωB97X-D3(BJ) relaxation of a complex, its vibrations, and single points in four functionals, in PySCF, 3 runs (31 atoms): 7,744 to 9,744 s each on 16 vCPUs (AMD EPYC)."]}